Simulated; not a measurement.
{"property": "binding of a point defect to a dislocation", "host": "Al", "host_structure": "fcc", "dislocation": "1/2⟨110⟩ 60° dislocation", "burgers_vector": "1/2⟨110⟩, 2.84 Å long", "line": "⟨110⟩", "glide_plane": "{111}", "defect": "Co in place of Al", "series": ["Substitutes for Al, and its vacancy, at the 1/2⟨110⟩ 60° dislocation in Al, by defect", "Co in place of Al at the dislocations of Al, by dislocation", "Substitutional Co at the 1/2⟨110⟩ 60° dislocation in fcc elements, by host"], "definition": "The defect's energy in the perfect crystal less that at its best place found at the core, each over the same cell without it, so that a positive value means attraction. The defect is defined by the atoms added and removed, and may take any shape.", "cell": "A periodic cell of 630 atoms, 8.5 Å long along the line, has two straight dislocations of opposite sign. Each lies 24 Å from the nearest other, and the cell was strained to cancel its mean normal stresses across the line, which leaves shear stresses of up to 0.4 GPa. Like dislocations repeat every 43 Å on a glide plane, which makes a split or spread core narrower than a lone one. One dislocation takes the defect.", "method": "Plane-wave PAW DFT in our DFT code, at 0 K, with no vibrations or spin–orbit coupling. Every run has a cutoff of 330 eV (the middle of its fade, and below the program's default for many elements) and Gaussian smearing of 0.25 eV. PBEsol relaxed the structures, at its own lattice. The values in r²SCAN and RPBE are single points on those, scaled to each one's own volume. Each supercell's energy follows our DFT code's search for lower electronic states, magnetic ones included. The reference is a perfect supercell of 243 atoms with the same length along the line. Forces are under 0.02 eV/Å, with the atoms over 11 Å across the line from the defect held, on a 1×1×2 k-mesh that is shifted by a quarter step. Half-shifted meshes of 2×2×7 and 3×3×7 in the two cells, run from the same moments with no new search, change PBEsol's binding by +0.10 eV, which is added to each method's value. They also decide between places within 0.08 eV.", "search": "At the core the learned potential PET-OMat made 39 relaxations, from unlike sites and from random leaps. DFT relaxed 5 structures: the lowest of those and some sites picked for their strain or bonding. The perfect crystal was searched likewise, with 2 in DFT.", "known_errors": "This kind of calculation narrowly missed its check against measurements. r²SCAN gave 9 of 13 bindings within a factor of 1.5 (median error 18%), while H in Al, N in Fe, O in Ta and Ag in Al were 36 to 70% too weak. Differences between like cases had 13 of 16 signs right, but a median error of 53%, where 50% was allowed. That covers only the hosts Al, Fe, Ni, Cu, Ag, Ta and W. In a test with embedded-atom potentials, this cell bound a vacancy 15% more strongly in Al and 26% more strongly in Cu than a cell over twice as wide. In 5 DFT repeats, a line at least half as long again changed the binding by 0.015 eV (3%) on average. In 11 random cases, a search twice as wide and from another seed changed none by over 0.03 eV (3%). On nine bindings in Al, Cu, Mo and W, eight of them in smaller cells, r²SCAN in VASP differed by 0.012 eV (2%) on average, and by at most 0.035 eV (9%). On 27 in Al, Nb and Ta it differed by 0.029 eV (4%) on average, and most for Fe, whose moments differed too: by 0.12 eV (14%) in Ta, and by 0.23 eV in Nb, where our DFT code found no binding. In 58 tests of r²SCAN, PBEsol and RPBE on small cells, these settings gave forces within 0.5% of those at 600 eV with the default cores.", "binding_energy_eV": {"PBEsol": 0.4, "r²SCAN": 0.39, "RPBE": 0.36}, "agreement": "All find attraction. They span 0.04 eV, or 10% of their mean size.", "by_place": {"about": "PBEsol's binding at each unlike place that it relaxed, on the relaxations' mesh, plus the finer meshes' change of the best place's binding. So the other rows can be 0.1 eV off.", "columns": ["x from the core's middle (Å)", "y", "the clean site's volume (% over the crystal's)", "nearest atoms", "binding (eV)"], "rows": [[-2.6, -1.2, -2.3, "11 Al at 2.56–2.87 Å", 0.4], [-0.2, -1.3, -1.8, "11 Al at 2.54–2.94 Å", 0.35], [-1.9, -3.5, -2.6, "12 Al at 2.65–2.90 Å", 0.13], [6.2, -12.6, -0.1, "12 Al at 2.69–2.77 Å", 0.03, "between the dislocations"], [-3.3, 1.4, 8.2, "10 Al at 2.47–2.76 Å", -0.17]]}, "structures_in_PBEsol": {"about": "Of the main states. Atoms are given in Å from the guest, with z along the line, and at the core y normal to {111}. The crystal's nearest neighbours are 2.84 Å apart. A Löwdin charge depends on its basis, and suits only a comparison of the two places.", "clean_core": {"atoms_unlike_the_crystal's_by_common_neighbour_analysis_in_2.84_ang_of_line": {"hcp": 4, "other": 4}}, "at_the_core": {"ang_from_the_core's_middle": 2.9, "side": "the extra half-plane's (compressed)", "clean_site's_Voronoi_volume_percent_over_the_crystal's": -2.3, "nearest_atoms": "11 Al at 2.56–2.87 Å", "ang_off_its_site": 0.19, "host_atoms_that_moved_over_0.3_bonds": 0, "Lowdin_charge_e": 0.49, "moment_added_to_the_cell_muB": 0.0, "atoms": ["Co 0.00 0.00 0.00", "Al -2.19 0.34 -1.26", "Al 2.19 0.23 -1.30", "Al -1.60 -2.02 0.00", "Al 2.18 0.24 1.37", "Al 0.73 -2.11 1.34", "Al -2.18 0.32 1.43", "Al 0.04 2.35 -1.20", "Al 0.74 -2.13 -1.40", "Al -0.01 0.09 -2.73", "Al 0.04 2.37 1.50", "Al 0.00 0.08 2.87", "Al -2.69 2.70 0.18", "Al 3.14 -2.19 -0.09", "Al 2.91 2.59 0.20", "Al -1.64 -2.14 -2.85", "Al -1.65 -2.14 2.86"]}, "in_the_perfect_crystal": {"nearest_atoms": "12 Al at 2.73–2.76 Å", "ang_off_its_site": 0.0, "host_atoms_that_moved_over_0.3_bonds": 0, "Lowdin_charge_e": 0.52, "moment_added_to_the_cell_muB": 0.0, "atoms": ["Co 0.00 0.00 0.00", "Al 0.78 -2.23 1.37", "Al -2.36 0.00 1.37", "Al 2.36 0.01 -1.37", "Al -0.78 2.23 1.37", "Al -0.78 2.23 -1.38", "Al -1.58 -2.23 -0.01", "Al 2.37 0.01 1.37", "Al 0.79 -2.23 -1.38", "Al 1.58 2.23 0.00", "Al -2.37 0.00 -1.37", "Al 0.00 0.00 2.75", "Al 0.00 0.00 -2.76", "Al -1.65 -2.32 2.85", "Al 3.29 -2.32 0.00", "Al 1.65 2.33 2.85", "Al -3.29 2.32 0.00", "Al -1.65 -2.32 -2.85", "Al 1.65 2.33 -2.85"]}}, "run_times": ["PBEsol relaxation of the host alone in the dipole's cell, with a search for lower electronic states, in our DFT code (630 atoms): 513 s on 32 vCPUs (AMD EPYC).", "a search of a defect's sites and shapes, with the learned potential PET-OMat, 2 runs (243 to 630 atoms): 54 to 71 s each on 16 vCPUs (AMD EPYC).", "PBEsol relaxation of the defect in the dipole's cell, with a search for lower electronic states, in our DFT code, 5 runs (630 atoms): 1,409 to 2,204 s each on 32 vCPUs (Intel Xeon).", "PBEsol single point of the host alone in the dipole's cell, on a finer mesh, in our DFT code (630 atoms): 22 s on one H100.", "PBEsol single point of the defect in the dipole's cell, on a finer mesh, in our DFT code, 2 runs (630 atoms): 28 s each on one H100.", "r²SCAN single point of the defect in the dipole's cell, with a search for lower electronic states, in our DFT code (630 atoms): 55 s on one H100.", "r²SCAN single point of the host alone in the dipole's cell, with a search for lower electronic states, in our DFT code (630 atoms): 591 s on 32 vCPUs (AMD EPYC).", "RPBE single point of the defect in the dipole's cell, with a search for lower electronic states, in our DFT code (630 atoms): 36 s on one H100.", "RPBE single point of the host alone in the dipole's cell, with a search for lower electronic states, in our DFT code (630 atoms): 409 s on 32 vCPUs (AMD EPYC).", "PBEsol relaxation of the host alone in the perfect supercell, with a search for lower electronic states, in our DFT code (243 atoms): 136 s on 8 vCPUs (AMD EPYC).", "PBEsol relaxation of the defect in the perfect supercell, with a search for lower electronic states, in our DFT code, 2 runs (243 atoms): 382 to 383 s each on 8 vCPUs (Intel Xeon).", "PBEsol single point of the host alone in the perfect supercell, on a finer mesh, in our DFT code (243 atoms): 67 s on 32 vCPUs (AMD EPYC).", "PBEsol single point of the defect in the perfect supercell, on a finer mesh, in our DFT code (243 atoms): 484 s on 32 vCPUs (Intel Xeon).", "r²SCAN single point of the defect in the perfect supercell, with a search for lower electronic states, in our DFT code (243 atoms): 504 s on 8 vCPUs (AMD EPYC).", "r²SCAN single point of the host alone in the perfect supercell, with a search for lower electronic states, in our DFT code (243 atoms): 176 s on 8 vCPUs (AMD EPYC).", "RPBE single point of the defect in the perfect supercell, with a search for lower electronic states, in our DFT code (243 atoms): 739 s on 8 vCPUs (Intel Xeon).", "RPBE single point of the host alone in the perfect supercell, with a search for lower electronic states, in our DFT code (243 atoms): 156 s on 8 vCPUs (AMD EPYC)."]}